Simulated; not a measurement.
{"formula": "Y6Mg23Ga", "space_group": "Fm-3m", "property": "Bader charges", "method": {"name": "r²SCAN, with Bader's analysis of the density", "program": "our DFT code", "known_error": "In our tests on over 100 crystals, our DFT code's and VASP's mean charges of an element differed by 0.01 e in the median, and by about 0.3 e at most, in perchlorates, where our DFT code's match a calculation with all the electrons."}, "notes": ["Sites are numbered by element in the order of the structure's list, and are given only where an element's atoms differ by 0.05 e or more.", "A Bader charge is not an oxidation state: in a salt it's usually smaller, and in an alloy it also counts how the atoms share the space.", "Our own script averages the atoms' charges, and gives any maximum of the density on a bond between two like atoms of a non-metal or metalloid to those atoms.", "Electrons between the atoms, as in an electride, count as an atom's unless the density has a maximum there."], "values": {"mean_charges_e": {"Y": 1.37, "Mg": -0.25, "Ga": -2.39}, "charges_of_unlike_sites_e": {"Mg1": -1.19, "Mg2": 0.06, "Mg3": 0.55, "Mg4": -1.18}, "mean_basin_volumes_Å3": {"Y": 21.4, "Mg": 24.7, "Ga": 38.0}}, "structure": {"cell": {"a": 14.318}, "sites": [["Y", "24e", 0.298, 0, 0], ["Mg", "4a", 0, 0, 0], ["Mg", "24d", 0, 0.25, 0.25], ["Mg", "32f", 0.1215, 0.1215, 0.1215], ["Mg", "32f", 0.3319, 0.3319, 0.3319], ["Ga", "4b", 0.5, 0.5, 0.5]], "relaxed_in": "r²SCAN", "starting_structure": "a guess, made by putting other elements into another crystal's structure, and relaxing or resizing it with learned potentials"}, "ground_state": {"method": "r²SCAN", "program": "our DFT code", "energy_above_hull_meV_per_atom": 0, "magnetic_order": "none"}, "run_times": {"this_property": ["Our DFT code, r²SCAN single point with Bader charges (30 atoms, 5×5×5 k-mesh): 30 s on 16 vCPUs (Intel Xeon)."]}}